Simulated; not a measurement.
{"formula": "Sr2SnTe4", "space_group": "Ama2", "property": "band gap", "method": {"name": "HSE06, without phonons or spin–orbit coupling, but for the values that name the coupling", "program": "dft", "known_error": "In our tests on 150 semiconductors to which it gave 1 to 4 eV, HSE06 missed the measured gap by 0.3 eV on average, and was up to about 1 eV too narrow in ionic ones."}, "notes": ["HSE06's band edges were sought on its k-mesh, at points where the ground state's bands lie at or near their edges, and where its own levels pointed to a narrower gap. So a place that symmetry doesn't fix is usually taken from those bands, and is only rough.", "The change that spin–orbit coupling makes to the gap is from HSE06 made self-consistent with it.", "In our tests on 16 gaps under 4 eV, HSE06 with the coupling was 0.2 eV narrower than measured on average, and it can be 1 eV narrower in an ionic crystal.", "Coordinates of k are in the reciprocal axes of the conventional cell."], "values": {"band_gap_eV": 1.51, "gap_type": "indirect", "valence_top_at": "near k = (0.33, 0, 0)", "conduction_bottom_at": "zone-boundary point k = (0, 1, 0)", "least_direct_gap_eV": 1.58, "least_direct_gap_at": "zone-boundary point k = (0, 1, 0)", "band_gap_with_spin_orbit_eV": 1.34, "least_direct_gap_with_spin_orbit_eV": 1.51}, "structure": {"cell": {"a": 11.284, "b": 11.349, "c": 8.068}, "sites": [["Sr", "4a", 0, 0, 0], ["Sr", "4b", 0.25, 0.2034, 0.4517], ["Sn", "4b", 0.25, 0.2764, 0.9721], ["Te", "4b", 0.25, 0.0628, 0.8021], ["Te", "4b", 0.25, 0.4452, 0.7276], ["Te", "8c", 0.0482, 0.2786, 0.1645]], "relaxed_in": "r²SCAN+rVV10", "starting_structure": "a guess, made by putting other elements into another crystal's structure, and relaxing or resizing it with learned potentials"}, "ground_state": {"method": "r²SCAN+rVV10", "program": "dft", "energy_above_hull_meV_per_atom": 48, "band_gap_eV": 1.13, "band_gap_with_spin_orbit_eV": 0.99, "magnetic_order": "none"}, "run_times": {"this_property": ["HSE06 single point with band energies (14 atoms, 32 k-points, bands at 2 k-points): 32 s on 32 vCPUs (AMD EPYC).", "HSE06 single point with band energies (14 atoms, 8 k-points, bands at 1 k-point): 18 s on 16 vCPUs (AMD EPYC).", "HSE06+SOC single point with band energies (14 atoms, 8 k-points, bands at 1 k-point): 69 s on 32 vCPUs (AMD EPYC).", "Together these used 59 vCPU-minutes."]}}